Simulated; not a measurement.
{"reaction": "Pt(CH2CHCH2)2 + CH3OH → Pt(CH2CHCH2)(CH3O) + CH3CHCH2", "what": "Protolysis in the gas: the CH3O of CH3OH takes the place of CH2CHCH2 on Pt, and that leaves with its H.", "abbreviations": {"CH2CHCH2": "allyl"}, "about": "One reaction of two uncharged molecules in the gas. The first is a precursor for atomic layer or chemical vapour deposition, a fragment of one or the product of its earlier exchanges, and the other a co-reactant, etchant, by-product or radical that it may meet. Such reactions run where doses overlap, and are only analogues of those on a surface. The reaction was listed by rule, so the same pair may react faster in another way, and its molecules may never have been made. Each is taken as a monomer, though some, such as BH3 and many of Al's, dimerise. Formulas show which atoms are joined, and no multiple bonds.", "method": {"program": "PySCF 2.15.1, in Gaussian basis sets with density fitting. Elements beyond Kr have scalar-relativistic core potentials, and lighter ones no relativity.", "search": "The learned potential OrbMol-v2 searched each molecule's shapes, conformers and spins. It sought the path from random guesses with the bonds half made, and by drawing the free molecules together, and followed each saddle down on both sides. Isomers of one complex are taken to interconvert freely.", "structures": "The lowest few forms of each molecule and the lowest path's saddles were relaxed in ωB97X-D3(BJ), in def2-TZVP with def2-SVP on C and H. So were that path's intermediates, and the reactants' complex and the deepest one where the potential binds them by over 34 kJ/mol, in one whole spin. That functional also gave the harmonic vibrations (by finite differences), the dipoles, the Mayer bond orders and the Hirshfeld charges, whose free atoms are spherical, spin-restricted Hartree–Fock ones.", "energies": "Single points on those structures in def2-TZVPD, with no counterpoise correction. ωB97M-V is the main method, and each molecule has the spin that is lowest in it. Open shells are unrestricted, and so is a singlet saddle, pair's complex or molecule with a partly filled d shell, where ωB97X-D3(BJ) finds that lower. Those states were tested for stability only in that functional, from which the others start. The d⁰ molecules of Cr, Ru and Os were tested too, unless a doubt says otherwise, but are taken as open shells only where all four functionals prefer that by 8 kJ/mol or more, since exact exchange favours it. Other singlet molecules are restricted and untested. r²SCAN has no exact exchange, and usually puts barriers too low. Spin–orbit coupling is left out, but for the levels of free O, OH and halogen atoms, which are from separate first-order PBE0 runs in our DFT code.", "CCSD(T)": "On restricted Hartree–Fock orbitals with a frozen core, in def2-TZVPP, plus MP2's change on going to def2-QZVPP. It isn't extrapolated to a complete basis. Transition metals' outer s and p shells, and the d shells of Ga to Br and In to I, are correlated in these valence bases with no counterpoise correction, which overbinds their saddles and complexes (by up to 26 kJ/mol, or 39%, in a few tests in MP2).", "thermal_terms": "Ideal gases at 1 bar, of rigid rotors with unscaled harmonic vibrations, each in one conformer. The entropy of modes under about 100 cm⁻¹ is damped by Grimme's formula. All the methods share these terms.", "rates": "Transition-state theory from the free reactants over each saddle, with Eckart's tunnelling. That is in series with their meeting, as hard spheres 5 Å across, and with the products' parting, by detailed balance with such a meeting (or for a single product, with its falling apart at kT/h). They're forward rates, in the limit of high pressure, with any complex in a steady state. An error of 10 kJ/mol changes one eightfold at 300 °C. The shared entropies' error can be tenfold too, and isn't in the spread."}, "known_errors": ["Against measurements on small molecules, ωB97M-V missed three of our five marks. Its reaction enthalpies are off by 7 kJ/mol on average (8%) in 27 cases with no transition metal, which passed, and by 20 (24%) in 14 with one, which missed. Its 16 rates of abstraction are off threefold on average, which passed. Its 12 other rates are off twentyfold, and their changes between like cases by 106%, which missed. The worst are its only two of transition metals: Ti(NMe2)4 with NH3 is ten million times too slow, for no known reason, and Fe(CO)4 with H2, which changes spin, 20,000 times too fast. Its 20 activation energies are off by 7 kJ/mol (42%), which missed. In that order CCSD(T), which lacks that Ti case, is off by 6%, 16%, elevenfold, eightfold and 21%. Four more cases have no calculated rate. Nearly all the rates are of silanes and germanes, and none is of Mo, W, Ru, Rh or Ir, nor of an exchange between centres, a silylation, an addition to an oxo or a transfer of O.", "In 47 random cases with a rate, most of them small, a separate search from other random starts gave one over ten times higher in 1 (2%), by 300,000 times, and over ten times lower in 2.", "DFT refines only the potential's lowest saddle for a stage, unless that fails. "], "molecules": {"Pt(CH2CHCH2)2": {"spin": "singlet", "reacting_bonds": ["Pt–C 2.11 Å, order 0.43; summed over that group's 3 donor atoms, 1.77"], "charges_e": ["Pt +0.27"], "dipole_D": 0.32, "symmetry_number": 2}, "CH3OH": {"spin": "singlet", "reacting_bonds": ["H–O 0.96 Å, order 0.98"], "dipole_D": 1.78, "symmetry_number": 1}, "Pt(CH2CHCH2)(CH3O)": {"spin": "singlet", "reacting_bonds": ["Pt–O 1.91 Å, order 0.88"], "charges_e": ["Pt +0.29"], "dipole_D": 3.08, "symmetry_number": 1}, "CH3CHCH2": {"spin": "singlet", "reacting_bonds": ["H–C 1.10 Å, order 0.96"], "dipole_D": 0.39, "symmetry_number": 1}}, "reaction_enthalpy_at_298_K_kJ_mol": {"ωB97M-V": 74.0, "PW6B95-D3(BJ)": 65.5, "PBE0-D3(BJ)": 72.4, "r²SCAN-D4": 55.6, "CCSD(T)": 67.8, "range": "18.4 kJ/mol, 27% of their mean size", "signs": "agree"}, "of_which_zero_point_kJ_mol": -1.7, "reaction_entropy_at_298_K_J_mol_K": 37.9, "ωB97M-V_reaction_free_energy_at_1_bar_kJ_mol": {"100 °C": 60.4, "200 °C": 57.7, "300 °C": 55.2, "400 °C": 52.9}, "paths": [{"whole_spin": "singlet", "tries": 160, "path": "The lowest found. A lower one may exist.", "stages": [{"saddle_between": "the reactants' complex and the products' complex, by descents on the potential, whose saddle is like this one", "imaginary_mode_cm-1": "1258i", "enthalpy_over_the_free_reactants_at_298_K_kJ_mol": {"ωB97M-V": 62.3, "PW6B95-D3(BJ)": 65.4, "PBE0-D3(BJ)": 52.3, "r²SCAN-D4": 37.7, "range": "27.7 kJ/mol, 51% of their mean size", "signs": "agree"}, "of_which_zero_point_kJ_mol": -7.9, "entropy_at_298_K_J_mol_K": -155.0, "parting": ["Pt–C 2.21 Å, order 0.55; summed over that group's 3 donor atoms, 0.75", "H–O 1.26 Å, order 0.37"], "forming": ["Pt–O 2.06 Å, order 0.45", "H–C 1.34 Å, order 0.57"], "charge_on_the_first_reactants_atoms_e": 0.09, "structure_Å": "Pt 0.00 0.00 0.00; C -0.69 1.78 1.12; H -0.42 2.63 0.49; H -0.16 1.73 2.08; C -2.05 1.39 1.13; H -2.35 0.70 1.93; C -3.01 1.66 0.13; H -2.87 2.58 -0.46; H -4.05 1.40 0.35; C 1.12 -1.67 -0.72; H 1.27 -1.81 -1.79; H 0.71 -2.54 -0.19; C 1.95 -0.75 -0.02; H 2.66 -0.13 -0.58; C 1.59 -0.39 1.31; H 2.13 0.44 1.78; H 1.25 -1.16 2.01; C -2.07 -1.08 -1.95; H -1.32 -1.45 -2.67; H -2.30 -1.89 -1.23; H -2.99 -0.83 -2.50; O -1.59 0.08 -1.30; H -2.47 0.77 -0.72"}], "lowest_complexes_found": [{"what": "the products' complex", "enthalpy_over_the_free_reactants_at_298_K_kJ_mol": {"ωB97M-V": -9.3, "PW6B95-D3(BJ)": -4.9, "PBE0-D3(BJ)": -9.4, "r²SCAN-D4": -25.5, "range": "20.6 kJ/mol, 168% of their mean size", "signs": "agree"}, "entropy_at_298_K_J_mol_K": -149.3, "parting": ["Pt–C 2.19 Å, order 0.54; summed over that group's 3 donor atoms, 1.05", "H–O 2.48 Å, order 0.00"], "forming": ["Pt–O 2.00 Å, order 0.66", "H–C 1.10 Å, order 0.95"], "charge_on_the_first_reactants_atoms_e": 0.3}]}], "rates": {"°C": [100, 200, 300, 400], "log10_rate_constant_cm3_per_molecule_and_s": {"ωB97M-V": [-23.3, -21.4, -20.1, -19.1], "PW6B95-D3(BJ)": [-23.6, -21.6, -20.3, -19.3], "PBE0-D3(BJ)": [-21.9, -20.3, -19.1, -18.3], "r²SCAN-D4": [-19.9, -18.6, -17.8, -17.2], "range": [3.7, 3.0, 2.5, 2.1]}, "ωB97M-V_log10_chance_per_collision": [-13.9, -12.0, -10.8, -9.9], "ωB97M-V_limited_at_300_°C_by": "a saddle", "ωB97M-V_tunnelling_factor_at_the_highest_saddle": [1.0, 1.0, 1.0, 1.0]}, "run_times": ["search over shapes, conformers and spins, with the learned potential OrbMol-v2, 4 runs (6 to 17 atoms): 12 to 99 s each on 4 vCPUs (AMD EPYC).", "ωB97X-D3(BJ) relaxations and vibrations, and single points in four functionals, in PySCF, 2 runs (14 to 17 atoms): 510 to 759 s each on 8 vCPUs (AMD EPYC).", "ωB97X-D3(BJ) relaxations and vibrations, and single points in four functionals, in PySCF, 2 runs (6 to 9 atoms): 31 to 117 s each on 4 vCPUs (AMD EPYC).", "search for a reaction's path, with the learned potential OrbMol-v2, 2 runs (23 atoms): 544 to 1,107 s each on 16 vCPUs (AMD EPYC, Intel Xeon).", "ωB97X-D3(BJ) saddle search and vibrations, and single points in four functionals, in PySCF (23 atoms): 1,581 s on 8 vCPUs (AMD EPYC).", "ωB97X-D3(BJ) relaxation of a complex, its vibrations, and single points in four functionals, in PySCF (23 atoms): 1,985 s on 8 vCPUs (AMD EPYC).", "CCSD(T) in a triple-zeta basis, and MP2 in that and a quadruple-zeta one, in PySCF (17 atoms): 2,247 s on 32 vCPUs (Intel Xeon).", "CCSD(T) in a triple-zeta basis, and MP2 in that and a quadruple-zeta one, in PySCF, 2 runs (6 to 9 atoms): 21 to 78 s each on 4 vCPUs (AMD EPYC, Intel Xeon).", "CCSD(T) in a triple-zeta basis, and MP2 in that and a quadruple-zeta one, in PySCF (14 atoms): 1,165 s on 16 vCPUs (AMD EPYC)."]}